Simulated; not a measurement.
{"formula": "ZrMnNi6", "space_group": "P4/mmm", "property": "Bader charges", "method": {"name": "r²SCAN, with Bader's analysis of the density", "program": "our DFT code", "known_error": "In our tests on over 100 crystals, our DFT code's and VASP's mean charges of an element differed by 0.01 e in the median, and by about 0.3 e at most, in perchlorates, where our DFT code's match a calculation with all the electrons."}, "notes": ["Sites are numbered by element in the order of the structure's list, and are given only where an element's atoms differ by 0.05 e or more.", "A Bader charge is not an oxidation state: in a salt it's usually smaller, and in an alloy it also counts how the atoms share the space.", "Our own script averages the atoms' charges, and gives any maximum of the density on a bond between two like atoms of a non-metal or metalloid to those atoms.", "Electrons between the atoms, as in an electride, count as an atom's unless the density has a maximum there.", "The remaining notes are on the crystal's structure and ground state.", "r²SCAN can give a metal moments that are too large, or that the real one lacks, and can choose the wrong order."], "values": {"mean_charges_e": {"Zr": 1.57, "Mn": 0.69, "Ni": -0.38}, "charges_of_unlike_sites_e": {"Ni1": -0.55, "Ni2": -0.2, "Ni3": -0.38}, "mean_basin_volumes_Å3": {"Zr": 11.9, "Mn": 10.3, "Ni": 12.4}}, "structure": {"cell": {"a": 3.654, "c": 7.232}, "sites": [["Zr", "1a", 0, 0, 0], ["Mn", "1b", 0, 0, 0.5], ["Ni", "1c", 0.5, 0.5, 0], ["Ni", "1d", 0.5, 0.5, 0.5], ["Ni", "4i", 0, 0.5, 0.2622]], "relaxed_in": "r²SCAN", "starting_structure": "a guess, made by putting other elements into a known structure and scaling its cell"}, "ground_state": {"method": "r²SCAN", "program": "our DFT code", "energy_above_hull_meV_per_atom": 46, "magnetic_order": "ferromagnetic"}, "run_times": {"this_property": ["Our DFT code, r²SCAN single point with Bader charges (8 atoms, 968 k-points, spin-polarised): 96 s on 4 vCPUs (AMD EPYC)."]}}